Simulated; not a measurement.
{"formula": "AsOF3", "space_group": "P1", "property": "dielectric response", "method": {"name": "r²SCAN perturbation theory for the field, and r²SCAN+rVV10 finite displacements for the vibrations, at 0 K", "program": "dft", "known_error": "In our tests against measurements, in r²SCAN, electronic permittivities of main-group and closed-shell compounds were typically 4% too high (65 crystals), and static ones under 20 were 4% off (85, mostly measured at room temperature)."}, "notes": ["The indices and the reflectance, at normal incidence, hold well below the gap and above the vibrations, and the polarisability is by Clausius and Mossotti's relation. A single permittivity is a mean over directions, and the single index and the reflectance follow from the mean electronic permittivity. The principal indices are listed lowest first, and the birefringence is their spread.", "Tensors have x along a and y in the plane of a and b, and a Born tensor is that of the atom at its site's listed position, with a row for each direction of the field. An element's sites are numbered in the structure's order.", "The listed frequencies are harmonic, at Γ and transverse, with each degenerate set given once. Stability away from Γ wasn't calculated.", "The static permittivity is for a cell that keeps its shape, so it leaves out any part from a piezoelectric strain.", "The remaining notes are on the crystal's structure and ground state.", "The gap of a halide in r²SCAN+rVV10 is typically 25 to 35% too narrow, by our tests."], "caution": "The crystal's structure or ground state is in some doubt; see the notes after the results.", "values": {"static_permittivity": 4.48, "electronic_permittivity": 2.31, "ionic_permittivity": 2.17, "refractive_index": 1.52, "principal_refractive_indices": [1.463, 1.494, 1.604], "birefringence": 0.141, "reflectance_below_the_gap": 0.043, "electronic_polarisability_Å3_per_formula_unit": 4.61, "static_permittivity_tensor": [[6.51, 0.17, 0.32], [0.17, 3.29, 0.19], [0.32, 0.19, 3.64]], "electronic_permittivity_tensor": [[2.57, 0.01, -0.01], [0.01, 2.14, 0.01], [-0.01, 0.01, 2.23]], "born_charges_e": [{"site": "As1", "mean": 4.12, "tensor": [[5.12, -0.01, 0.35], [0.02, 3.47, -0.03], [-0.11, 0.45, 3.77]]}, {"site": "As2", "mean": 3.48, "tensor": [[4.16, 0.02, -0.32], [0.08, 2.92, 0.27], [0.13, -0.12, 3.37]]}, {"site": "O1", "mean": -1.46, "tensor": [[-2.5, 0.37, 0.78], [0.34, -0.83, -0.18], [0.57, -0.15, -1.05]]}, {"site": "O2", "mean": -1.35, "tensor": [[-2.1, -0.31, -0.69], [-0.26, -0.86, -0.21], [-0.48, -0.19, -1.09]]}, {"site": "F1", "mean": -0.84, "tensor": [[-0.77, -0.01, 0.03], [-0.04, -0.72, 0.23], [0.09, 0.24, -1.03]]}, {"site": "F2", "mean": -0.79, "tensor": [[-0.79, -0.08, -0.12], [-0.16, -0.76, -0.18], [-0.18, -0.24, -0.83]]}, {"site": "F3", "mean": -0.71, "tensor": [[-0.64, 0.01, 0.02], [-0.01, -0.92, 0.18], [0, 0.27, -0.57]]}, {"site": "F4", "mean": -0.75, "tensor": [[-0.63, -0.03, -0.05], [-0.06, -0.57, -0.27], [-0.12, -0.25, -1.07]]}, {"site": "F5", "mean": -0.83, "tensor": [[-1.06, 0.07, -0.04], [0.14, -0.7, -0.14], [0.06, -0.15, -0.73]]}, {"site": "F6", "mean": -0.88, "tensor": [[-0.81, -0.05, 0.03], [-0.04, -1.05, 0.32], [0.04, 0.15, -0.78]]}], "infrared_active_frequencies_cm-1": [50, 80, 111, 133, 177, 184, 195, 231, 248, 252, 285, 290, 332, 364, 371, 372, 389, 486, 534, 618, 662, 711, 729, 776, 796, 841, 905], "permittivity_that_each_adds": [0.05, 0.14, 0.1, 0.03, 0.14, 0.09, 0.03, 0.02, 0.04, 0.22, 0.28, 0.1, 0.22, 0.1, 0.1, 0.02, 0.02, 0.03, 0.04, 0.01, 0.05, 0.05, 0.07, 0.03, 0.03, 0.13, 0.04], "other_optical_frequencies_cm-1": [], "highest_polar_longitudinal_frequency_cm-1": 942}, "structure": {"cell": {"a": 5.243, "b": 5.217, "c": 5.27, "alpha": 87.98, "beta": 89.53, "gamma": 118.24}, "sites": [["As", "1a", 0, 0, 0], ["As", "1a", 0.4631, 0.8789, 0.6945], ["O", "1a", 0.1859, 0.7917, 0.8968], ["O", "1a", 0.6999, 0.7674, 0.7862], ["F", "1a", -0.1579, 0.7373, 0.237], ["F", "1a", 0.2812, 0.2141, 0.1847], ["F", "1a", 0.6341, 0.2287, 0.5958], ["F", "1a", 0.3281, 0.7146, 0.4262], ["F", "1a", 0.7966, 0.168, 0.0846], ["F", "1a", 1.1552, 0.2447, 0.7416]], "relaxed_in": "r²SCAN+rVV10", "starting_structure": "a guess, made by putting other elements into another crystal's structure, and relaxing or resizing it with learned potentials"}, "ground_state": {"method": "r²SCAN+rVV10", "program": "dft", "energy_above_hull_meV_per_atom": 6, "magnetic_order": "none"}, "notes_on_the_results": {"notes": ["Of the 2.17 that the ions add to the mean permittivity, 0.28 comes from the vibration at 285 cm⁻¹ (kinetic energy 61% F, 27% O and 12% As), 0.22 from that at 252 cm⁻¹ (74% F and 18% As) and 0.22 from that at 332 cm⁻¹ (62% F, 25% O and 13% As). The lowest vibration that adds 0.1 or more is at 80 cm⁻¹ (73% F and 18% O), and adds 0.14. The polar vibrations' mean frequency, weighted by what each adds and taken over inverse squares, is 198 cm⁻¹. That leaves out those under 80 cm⁻¹, which together add only 0.05.", "The lowest optical vibration's kinetic energy is 75% F, 13% O and 13% As, and the highest one's 88% O.", "The remaining notes are on the crystal's structure and ground state.", "The crystal's relaxation moved far from the starting structure.", "The crystal lies 6 meV per atom above another structure of this formula, one from our own calculations in space group P-1, made of separate As₄O₄F₁₂ molecules."]}, "run_times": {"this_property": ["r²SCAN+rVV10 finite-difference Γ-point phonons with their ground state (10 atoms, 90 k-points): 97 s on 16 vCPUs (AMD EPYC).", "r²SCAN DFPT permittivity and Born charges with their ground state (10 atoms, 90 k-points, further k-points of its own for the field's response): 23 s on 16 vCPUs (AMD EPYC).", "Together these used 32 vCPU-minutes."]}}